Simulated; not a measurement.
{"film": "amorphous In–Zn oxide (In:Zn = 1:2)", "defect": "two H in an oxygen vacancy", "series": "Pairs of H in oxygen vacancies in amorphous In–Zn oxide (In:Zn = 1:2), from site to site", "method": "Plane-wave PAW DFT in our DFT code, at the one k-point (¼, ¼, ¼) and at the film's own fixed lattice. r²SCAN found the structures, with the middle of a smooth cutoff at 330 eV in the searches and then at 540 eV. HSE06, DD-PBE0 and HISS are single points at those structures, at 510 eV. DD-PBE0 has 1/ε∞ = 0.249 of exact exchange, by the film's calculated ε∞, and HISS is a double range-separated hybrid. An even number of electrons was relaxed without spin, and then tested for a lower magnetic state in r²SCAN, but in the hybrids only at saddles with a narrow gap. \"HSE06, relaxed\" is no single point, but has each structure converged again in HSE06. At each charge DFT relaxed starting structures about the site, and for a full shell that stayed there a learned potential proposed more. The lowest form at the site was taken, which needn't be the lowest in the cell. Where hops were searched, it then settled, step by step, into any lower minimum that it reaches with its electrons kept, either over less than 0.2 eV or, if that minimum is no hop away, by a way no higher than its lowest hop. Values are for the settled form unless they say otherwise. At charge 0 only forms with both H on metals were searched, and others may lie lower. At +2, which was searched less widely, the pair is H₂, or one H on metal with a hydroxyl near it. A hop moves an O or H by over 1.5 Å to another site, or changes what an H is bonded to. It keeps any trapped electrons at every minimum and saddle on its way, and in r²SCAN has a barrier back of at least 0.15 eV. Its barrier is r²SCAN's highest saddle over the start, with no zero-point energy or correction for images. Where it has several, those within 0.1 eV of that one were tested too, and some lower ones, as where its prefactor is large. Its rate adds the waiting time over any of them that lengthens the wait by a quarter or more in some method. An untested one may still be the slowest. A rate is along that one way, and counts no time in any minimum but the start. A hop's end may fall further. A single hop may be undone, so these aren't the activation energies of diffusion. Climbing-image nudged elastic bands (NEBs) ran towards the likeliest neighbouring minima. A saddle was sought at each hump, and any that converged was relaxed down both sides, until saddles, or NEBs with no hump, joined the two ends, or a few rounds had run. The lowest hops found are given, with each sort of end in turn. Rates are from harmonic transition-state theory with quantum modes and no thermal expansion, times Skodje and Truhlar's tunnelling factor for a parabolic barrier. A prefactor is one saddle's rate divided by exp(−barrier/kT), so it includes the zero-point energy, which the barrier leaves out. Every method's rate has r²SCAN's prefactor, in which any other mode within 15 cm⁻¹ of zero counts as 15. The modes are the whole cell's, at the lower cutoff. Structures and charges are r²SCAN's. In, Ga and Zn count as bonded to O within 2.65, 2.35 and 2.5 Å, and to H within 2.45, 2.2 and 2.25. A bond to O is broken or made if it passes that by 0.15 Å on both sides. Coordinates are in Å from the O, the vacant site, the H or the middle of two H.", "film's_making": "The film is modelled by 7 cubic, periodic and stoichiometric cells of 156 atoms, with no surface and no hydrogen of their own. A learned potential cooled each from a melt, at 10 K/ps from 1,900 to 700 K, at no pressure. 1 more of this film's cells was dropped for beginning to crystallise. r²SCAN relaxed the cells to zero pressure, though a cube keeps a shear stress of about 1 GPa, and aged them: it put a vacancy (neutral, and +2) or a proton at each O, or a hydride beside each metal atom, relaxed, undid that and relaxed again, and kept any form that was over 0.04 eV lower with no O–O or metal–metal bond. A wider search can still find lower ones. A sputtered or ALD film isn't made so, and its structure may differ.", "known_errors": "At 34 sites r²SCAN's search was repeated with twice the effort and another seed. Of their 50 lowest barriers, 37 stayed within 0.05 eV. The rest moved by a median of 24%, and three several-fold, mostly as the defect began in another form. At the full cutoff and with opposite finite differences, 12 hops' r²SCAN prefactors moved by 0.08 of a decade (root mean square; 20%), but the harmonic approximation itself wasn't tested. Converged again in cells eight times as large, in r²SCAN at the lower cutoff, 61 barriers moved by 0.10 eV (root mean square; 12% of their mean), and most where the defect rearranges the film widely. Nine more had saddles whose filled level lay over r²SCAN's conduction edge or within 0.3 eV of it, and at least four of those ionised. Even with their electrons kept at the defect, the nine fell by 25% on average (17% in HSE06 at those structures), and two by over 75%. At the same structures, 31 r²SCAN barriers differed in VASP by 0.05 eV (root mean square; 6%). Against the RPA at the same structures, 36 barriers of defects with H were on average 12% lower in r²SCAN, and 7 to 8% in HSE06 and DD-PBE0, while HISS's scattered by 12%. For 24 of bare vacancies, the root mean square difference was 5% in HSE06 and DD-PBE0, 10% in r²SCAN and 14% in HISS.", "lab_check": "We found no measured barrier or rate that is known to be this defect's, so these values are unchecked. Models of films' anneals and transistors' drift that were built on like calculations have missed their tests against measurements.", "cell": {"atoms": "In24 Zn48 O84", "side_Å": 12.61, "film's_density_g/cm³": 6.17}, "site": "cell 6, site 146 (In2Zn2), an O that was chosen at random, apart from its cell's others", "charges": [{"charge": "0", "start": {"vacant_O_site_in_the_perfect_film": {"its_metals_(and_how_many_O_each_has)": "Zn at 1.95 Å (4 O), Zn at 2.03 Å (4 O), In at 2.12 Å (5 O), In at 2.51 Å (5 O)", "Bader_charge_e": -1.3, "electron's_potential_energy_over_the_mean_at_O_eV": 0.2}, "hydrogen_is": "two H on metals", "hydrogen": [{"nearest_O_Å": 2.65, "its_metals": "In at 1.84 Å (5 O), In at 2.00 Å (4 O)", "other_H_Å": 2.411, "Bader_charge_e": -0.47}, {"nearest_O_Å": 2.732, "its_metals": "Zn at 1.62 Å (3 O), In at 2.12 Å (4 O)", "other_H_Å": 2.411, "Bader_charge_e": -0.45}]}, "search": "31 relaxations at neighbouring places, 17 NEBs and 26 saddles", "ionising": "It can give electrons to the conduction band, as it becomes H₂. In r²SCAN the lowest such way found has its top 1.09 eV over the start. That is only an upper bound, and has no rate, since the band lies well over its true edge at this k-point.", "hops": [{"hop": "H moves among the metals", "saddles_on_the_way": 1, "H_moves_Å": [1.9, 0.28], "film's_change": {"furthest_move": "O by 1.31 Å", "move_over_0.5_Å": "1 O", "bonds_broken": "1 Zn–O", "bonds_made": "1 In–O"}, "saddle": {"its_unstable_mode_moves_most": "O", "hydrogen": [{"nearest_O_Å": 2.49, "its_metals": "In at 1.96 Å (5 O), In at 2.30 Å (4 O), In at 2.39 Å (4 O)", "other_H_Å": 2.336, "Bader_charge_e": -0.51}, {"nearest_O_Å": 2.633, "its_metals": "Zn at 1.65 Å (3 O), In at 1.98 Å (4 O)", "other_H_Å": 2.336, "Bader_charge_e": -0.45}], "moving_O's_metals": "Zn at 1.93 Å (4 O), In at 2.05 Å (5 O), In at 2.09 Å (4 O)", "atoms_within_3.5_Å_of_the_moving_O_xyz": "O 0.00 0.00 0.00; Zn 1.83 -0.50 0.36; In -1.02 1.45 1.03; In -0.45 -1.12 -1.70; In -0.57 -1.89 1.79; H -1.56 -2.19 0.13; O 1.50 -2.03 -0.98; O -2.16 0.16 -1.77; O -0.92 0.12 2.69; O 1.57 -1.25 2.13; O 0.48 2.91 1.00; O 2.96 0.81 -0.55; Zn 2.25 2.42 0.35; O -3.08 1.01 1.00", "imaginary_wavenumber_cm⁻¹": 128}, "end": {"hydrogen_is": "two H on metals", "hydrogen": [{"nearest_O_Å": 2.558, "its_metals": "Zn at 1.79 Å (4 O), In at 1.89 Å (4 O)", "other_H_Å": 2.128, "Bader_charge_e": -0.47}, {"nearest_O_Å": 2.58, "its_metals": "Zn at 1.65 Å (3 O), In at 1.88 Å (4 O)", "other_H_Å": 2.128, "Bader_charge_e": -0.44}]}, "end_over_the_start_eV": {"r²SCAN": 0.06, "HSE06": 0.06, "DD-PBE0": 0.06, "HISS": 0.07, "HSE06, relaxed": 0.06}, "barrier_eV": {"r²SCAN": 0.27, "HSE06": 0.29, "DD-PBE0": 0.29, "HISS": 0.34, "HSE06, relaxed": 0.29}, "barrier's_range_across_methods": {"eV": 0.07, "percent_of_their_mean": 22}, "zero-point_change_eV": -0.04, "rates": {"100 °C": {"prefactor_THz": 15.0, "log10_of_the_rate_per_second": {"r²SCAN": 9.5, "HSE06": 9.3, "DD-PBE0": 9.2, "HISS": 8.7, "HSE06, relaxed": 9.2}, "range_in_decades": 0.9, "H's_rate_over_D's": 1.2}, "250 °C": {"prefactor_THz": 13.0, "log10_of_the_rate_per_second": {"r²SCAN": 10.5, "HSE06": 10.3, "DD-PBE0": 10.3, "HISS": 9.9, "HSE06, relaxed": 10.3}, "range_in_decades": 0.6, "H's_rate_over_D's": 1.1}, "400 °C": {"prefactor_THz": 12.0, "log10_of_the_rate_per_second": {"r²SCAN": 11.0, "HSE06": 10.9, "DD-PBE0": 10.9, "HISS": 10.6, "HSE06, relaxed": 10.9}, "range_in_decades": 0.5, "H's_rate_over_D's": 1.1}}}, {"hop": "from two H on metals to H₂", "saddles_on_the_way": 1, "H_moves_Å": [1.77, 1.34], "film's_change": {"furthest_move": "O by 1.41 Å", "move_over_0.5_Å": "2 O and 1 In", "bonds_made": "2 In–O"}, "saddle": {"its_unstable_mode_moves_most": "H", "hydrogen": [{"nearest_O_Å": 2.557, "its_metals": "In at 1.96 Å (5 O)", "other_H_Å": 0.984, "Bader_charge_e": -0.28}, {"nearest_O_Å": 2.751, "its_metals": "Zn at 2.02 Å (3 O), In at 2.09 Å (4 O)", "other_H_Å": 0.984, "Bader_charge_e": -0.13}], "atoms_within_3.5_Å_of_the_moving_H_xyz": "H 0.00 0.00 0.00; H 0.25 0.08 0.95; Zn -1.21 -0.09 -1.61; In 1.04 1.46 -1.07; O -2.70 0.40 -0.30; In -2.40 -0.68 1.48; In 0.93 0.28 2.78; Zn 0.57 -2.72 1.04; O 2.96 0.26 -0.18; O -0.66 2.85 -0.75; O 1.67 2.57 0.54; O 1.63 -1.60 2.28; O -1.29 0.25 3.02; O -1.46 -2.52 1.57; Zn 3.07 -1.27 0.95", "imaginary_wavenumber_cm⁻¹": 611}, "end": {"hydrogen_is": "H₂", "hydrogen": [{"nearest_O_Å": 2.17, "its_metals": "Zn at 2.04 Å (5 O), In at 2.36 Å (4 O)", "other_H_Å": 0.763, "Bader_charge_e": -0.07}, {"nearest_O_Å": 2.742, "its_metals": "In at 2.36 Å (3 O)", "other_H_Å": 0.763, "Bader_charge_e": -0.02}], "trapped_electrons": {"of_the_highest_filled_level": "In with 3 O has 18% (and gains 0.66 e), Zn with 3 O has 17% (and gains 0.40 e)", "closest_of_those_metals": "In–Zn at 2.59 Å, against 2.99 in the perfect film"}}, "end_over_the_start_eV": {"r²SCAN": 0.43, "HSE06": 0.5, "DD-PBE0": 0.51, "HISS": 0.7, "HSE06, relaxed": 0.48}, "barrier's_range_across_methods": {"eV": 0.48, "percent_of_their_mean": 33}, "zero-point_change_eV": -0.11, "rates": {"100 °C": {"prefactor_THz": 970.0, "log10_of_the_rate_per_second": {"HSE06": -4.0, "DD-PBE0": -4.3, "HISS": -8.2, "HSE06, relaxed": -3.7}, "range_in_decades": 4.4, "H's_rate_over_D's": 2.1}, "250 °C": {"prefactor_THz": 500.0, "log10_of_the_rate_per_second": {"HSE06": 1.1, "DD-PBE0": 0.9, "HISS": -1.8, "HSE06, relaxed": 1.3}, "range_in_decades": 3.2, "H's_rate_over_D's": 1.7}, "400 °C": {"prefactor_THz": 370.0, "log10_of_the_rate_per_second": {"HSE06": 4.0, "DD-PBE0": 3.9, "HISS": 1.7, "HSE06, relaxed": 4.2}, "range_in_decades": 2.5, "H's_rate_over_D's": 1.5}}, "notes": ["At the saddle, in r²SCAN, the highest filled level lies over the conduction edge or within 0.3 eV of it, so in a larger cell the band may take its electrons.", "At the end, in r²SCAN, the highest filled level lies over the conduction edge or within 0.3 eV of it, so in a larger cell the band may take its electrons."]}]}], "note_on_the_runs": "A run of rough relaxations has up to four, with the time of all and the steps of the longest.", "run_times": ["rough r²SCAN relaxations of a search, in our DFT code, 8 runs (157 atoms): 151 to 425 s each on 8 vCPUs (AMD EPYC).", "rough r²SCAN bands, with their saddles and descents, in our DFT code, 17 runs (157 atoms): 132 to 1,729 s each on 8 vCPUs (AMD EPYC).", "r²SCAN saddle search and single point, in our DFT code, 3 runs (157 atoms): 159 to 483 s each on 8 vCPUs (AMD EPYC).", "single points in HSE06, DD-PBE0, HISS, with the search for lower states, in our DFT code, 4 runs (157 atoms): 826 to 4,178 s each on 16 vCPUs (AMD EPYC, Intel Xeon).", "HSE06 saddle search and single point, in our DFT code (157 atoms): 1,604 s on 16 vCPUs (Intel Xeon).", "r²SCAN relaxation and single point, in our DFT code, 2 runs (157 atoms): 129 to 160 s each on 8 vCPUs (AMD EPYC).", "HSE06 relaxation and single point, in our DFT code (157 atoms): 26 s on one H100.", "the whole cell's rough r²SCAN force constants, by finite differences, in our DFT code, 3 runs (157 atoms): 14,782 to 19,955 s each on 4 vCPUs (AMD EPYC, Intel Xeon).", "HSE06 saddle search and single point, in our DFT code (157 atoms): 31 s on one H100.", "HSE06 relaxation and single point, in our DFT code (157 atoms): 1,610 s on 16 vCPUs (Intel Xeon)."]}